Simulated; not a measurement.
{"material": "Fd-3m LaMg₂(111) on R-3m B₆O(0001)", "family": "metals on semiconductors and insulators", "design": {"substrate": "B6O", "film": "LaMg2", "fit": 1}, "method": "One abrupt interface between two stoichiometric slabs in vacuum, at 0 K, with the film strained to the substrate. Each crystal was relaxed beforehand in r²SCAN+rVV10 in VASP. The learned potential PET-MAD ranked its faces and endings, and with D3 chose the arrangement, and but for a ferromagnet set the film's thinning and inner displacements and each slab's far face, which DFT holds as they are. r²SCAN+rVV10 in our DFT code (PAW, 480 eV, dipole correction) relaxed up to 6 Å on each side of the interface, and the same atoms of each slab alone, for up to three pairs of endings. The values are those of the pair with the highest work of separation less what its two cuts cost in the potential. Band edges are those of the unstrained bulk crystals in HSE06, plus any spin–orbit shift from r²SCAN in VASP, lined up by the atoms' potentials in each slab's middle, and followed to the interface along any field there.", "check_against_measurements": {"summary": "The barriers were compared with published measurements on 249 pairs, whatever face was measured and with a pair's two barriers related by its measured gap, and were 0.45 eV off for electrons and 0.53 for holes (root mean square), with the largest misses on wide gaps. Their differences between two substrates under one metal beat predicting none, though for electrons only narrowly without the gaps of over 5 eV, but those between two metals on one substrate didn't: they were 0.44 eV off against 0.38, though 70% of those measured at 0.2 eV or more had the right sign. The works were compared with those of 62 pairs, mostly from liquid drops on ceramics or glass and then raised by 28% (the median by which the solid metals' calculated surface energies exceed their liquids' measured surface tensions), and were 0.76 J/m² too high on average, most of all on nitrides, SiC and diamond, and their differences were worse than predicting none (1.04 against 0.54 J/m²). The dipole is unchecked. Where two metals' barriers were calculated to differ by 0.65 eV or more, the measured difference was typically a third of that, so a ranking of metals is the calculation's, and may not hold in real contacts. The 25 electron barriers that were calculated at 0.6 eV or less, with 1.5 eV or more for holes, were 0.5 eV too low on average. About a fifth of the library was added after this comparison: most of its magnets, ordered alloys and semimetals, every crystal of over 24 atoms, and those with Pr, Nd or a noble gas. Eleven electron barriers with those metals, seven of them Cr's, were then 0.77 eV off, or 0.43 without Cr on BN, which was 2.2 eV too low. Three more were stopped unfinished.", "properties": {"electron barrier": {"bar": "missed, with an error in a change of substrate of 0.63 eV, against a bar of 0.40 and 1.31 for predicting no change", "least_change_taken_as_resolved": "0.65 eV"}, "hole barrier": {"bar": "missed, with an error in a change of substrate of 0.80 eV, against a bar of 0.40 and 1.71 for predicting no change", "least_change_taken_as_resolved": "0.8 eV"}}, "failed": {"a barrier's change between two metals on one substrate": "an error of 0.44 eV, against a bar of 0.40 and 0.38 for predicting no change", "work of separation": "an error in a change of 1.04 J/m², against a bar of 0.45 and 0.54 for predicting no change"}}, "known_limit": "Against measurements of liquid metals on crystals with a gap, this method's works of separation did worse than predicting no change. They are those of ideal, clean faces, and can be many times the measured ones, above all on diamond, SiC and nitrides. Where a line on other endings gives only their values, their warnings weren't printed. Such an ending may have a field, charge in its bands, next to no gap or rearranged atoms, as about half of those in a test of junctions did.", "warnings": ["Nothing tests whether the two crystals would react, or whether this interface could be grown. Other faces, endings or oxygen contents can give very different values."], "caution": "Some of these results are doubtful; see the notes after them.", "substrate": {"formula": "B6O", "space_group": "R-3m", "lattice_lengths_A": [5.373, 5.373, 12.259], "face": "(0001)", "cells_in_the_ending": 1, "outer_planes_before_relaxing": "B₃, B₃O at 1.0 Å, B₃O at 1.8 Å, B₃ at 2.8 Å", "hse06_gap_eV": 2.8, "spin_orbit_coupling_included": false, "bare_ionisation_energy_eV": 7.45, "bare_electron_affinity_eV": 4.65}, "film": {"formula": "LaMg2", "space_group": "Fd-3m", "lattice_lengths_A": [8.759, 8.759, 8.759], "face": "(111)", "cells_in_the_ending": 1, "outer_planes_before_relaxing": "La, Mg at 0.6 Å, La at 1.3 Å", "bare_work_function_eV": 3.23}, "fit": "3 cells of LaMg₂(111) on 4 of B₆O(0001), with [11-2] along [11-20], in 100.0 Å² and 278 atoms; the film is strained by +0.2% and +0.2% in the plane and +0.0% along its normal", "values": {"electron_barrier_eV": 0.07, "hole_barrier_eV": 2.74, "work_of_separation_J_per_m2": 3.26, "shortest_distance_across_A": 2.32, "interface_dipole_eV": -1.49}, "standard_errors": {"electron_barrier_eV": 0.2, "hole_barrier_eV": 0.2}, "definitions": {"electron_barrier_eV": "The substrate's conduction edge less the Fermi level.", "hole_barrier_eV": "The Fermi level less the substrate's valence edge.", "work_of_separation_J_per_m2": "The energy to part the interface into two relaxed slabs, with the film still strained.", "shortest_distance_across_A": "The shortest distance between an atom of the substrate and one of the film.", "interface_dipole_eV": "How far joining raises the film's levels against the substrate's, from where a common vacuum level puts them.", "standard_errors": "Rough allowances for tied endings, a field in a slab or charge in r²SCAN's bands. They aren't statistical, and leave out the method's own error."}, "search": ["the learned potential PET-MAD, with D3's dispersion, relaxed 32 placings of 2 pairs of endings, and has a work of separation of 3.43 J/m² for this one", "B₆O ends, before relaxing and in one cell of its face, in B₃, B₃O at 1.0 Å, B₃O at 1.8 Å, B₃ at 2.8 Å", "LaMg₂ ends, before relaxing and in one cell of its face, in La, Mg at 0.6 Å, La at 1.3 Å"], "other_endings": ["in the same DFT with LaMg₂ ending in Mg₃, La at 1.9 Å, Mg at 2.5 Å, which ranks 0.24 J/m² behind: electron barrier 0.16 eV, hole barrier 2.64 eV, dipole −0.97 eV and work of separation 3.02 J/m²"], "bonding": "shortest distance across 2.32 Å (Mg–B, the film's atom first); contacts within 1.17 times their covalent radii and 0.7 Å of both atoms' shortest: Mg–B 7.0 per nm² at 2.32–2.59 Å, La–O 4.0 per nm² at 2.54–2.81 Å, La–B 22.0 per nm² at 2.60–3.26 Å", "structure": {"cell_A": [[10.745, 0.0, 0.0], [-5.373, 9.306, 0.0], [0.0, 0.0, 43.2]], "symbols": "B B B O B B B B B B O B B B B B B O B B B B B B O B B B B B B O B B B B B B O B B B B B B O B B B B B B O B B B B B B O B B B B B B O B B B B B B O B B B B B B O B B B B B B O B B B B B B O B B B B B B O B B B B B B O B B B B B B O B B B B B B O B B B B B B O B B B B B B O B B B B B B O B B B B B B O B B B B B B O B B B B B B O B B B B B B O B B B B B B O B B B B B B O B B B B B B O B B B B B B O B B B B B B O B B B B B B O B B B B B B O B B B Mg Mg Mg La Mg La Mg Mg Mg La Mg La Mg Mg Mg La Mg La Mg Mg Mg La Mg La Mg Mg Mg La Mg La Mg Mg Mg La Mg La Mg Mg Mg La Mg La Mg Mg Mg La Mg La Mg Mg Mg La Mg La", "substrate_atoms": 224, "positions_from_the_learned_potential_A": [[2.69, 2.49, 6.97], [1.87, 1.08, 6.97], [3.5, 1.08, 6.96], [0.0, 3.1, 7.71], [0.0, 4.55, 7.92], [-1.26, 2.38, 7.92], [1.26, 2.38, 7.92], [2.69, 3.2, 8.58], [1.26, 0.73, 8.58], [4.12, 0.73, 8.58], [0.0, 0.0, 8.87], [2.69, 0.53, 9.61], [3.57, 2.06, 9.61], [1.8, 2.06, 9.61], [0.0, 4.13, 10.92], [-0.89, 2.59, 10.92], [0.89, 2.59, 10.92], [0.0, 0.0, 11.75], [0.0, 1.47, 11.98], [1.41, 3.92, 11.98], [-1.41, 3.92, 11.98], [2.69, 0.08, 12.62], [3.96, 2.29, 12.62], [1.41, 2.29, 12.62], [2.69, 1.55, 12.85], [0.0, 2.07, 13.68], [0.89, 3.62, 13.68], [-0.89, 3.62, 13.68], [0.0, 1.03, 15.01], [1.8, 4.14, 15.01], [-1.8, 4.14, 15.01], [2.69, 1.55, 15.84], [2.69, 3.02, 16.06], [1.41, 0.82, 16.06], [3.96, 0.82, 16.06], [0.0, 1.63, 16.71], [1.27, 3.84, 16.71], [-1.27, 3.84, 16.71], [0.0, 3.1, 16.94], [2.69, 3.63, 17.76], [0.89, 0.51, 17.76], [4.49, 0.51, 17.76], [2.69, 2.59, 19.07], [1.81, 1.05, 19.06], [3.57, 1.04, 19.06], [-0.0, 3.1, 19.88], [-0.0, 4.58, 20.13], [-1.26, 2.37, 20.13], [1.27, 2.37, 20.11], [2.68, 3.16, 20.77], [1.3, 0.75, 20.74], [4.06, 0.75, 20.74], [-5.37, 9.3, 20.88], [2.68, 0.49, 21.88], [3.56, 2.06, 21.85], [1.78, 2.08, 21.87], [0.0, 7.15, 6.97], [-0.82, 5.73, 6.97], [0.81, 5.73, 6.96], [-2.69, 7.76, 7.71], [-2.69, 9.21, 7.92], [-3.94, 7.03, 7.92], [-1.43, 7.03, 7.92], [-0.0, 7.86, 8.58], [-1.43, 5.38, 8.58], [1.43, 5.38, 8.58], [-2.69, 4.65, 8.87], [0.0, 5.19, 9.61], [0.88, 6.71, 9.61], [-0.88, 6.71, 9.61], [-2.69, 8.78, 10.92], [-3.58, 7.24, 10.92], [-1.8, 7.24, 10.92], [-2.69, 4.65, 11.75], [-2.69, 6.12, 11.98], [-1.27, 8.57, 11.98], [-4.1, 8.57, 11.98], [0.0, 4.73, 12.62], [1.27, 6.94, 12.62], [-1.27, 6.94, 12.62], [0.0, 6.2, 12.85], [-2.69, 6.73, 13.68], [-1.8, 8.27, 13.68], [-3.58, 8.27, 13.68], [-2.69, 5.68, 15.01], [-0.89, 8.79, 15.01], [-4.48, 8.79, 15.01], [0.0, 6.2, 15.84], [0.0, 7.68, 16.06], [-1.27, 5.47, 16.06], [1.27, 5.47, 16.06], [-2.69, 6.28, 16.71], [-1.41, 8.49, 16.71], [-3.96, 8.49, 16.71], [-2.69, 7.75, 16.94], [0.0, 8.28, 17.77], [-1.8, 5.17, 17.77], [1.8, 5.17, 17.77], [-0.0, 7.22, 19.07], [-0.88, 5.7, 19.07], [0.88, 5.69, 19.08], [-2.69, 7.75, 19.87], [-2.69, 9.22, 20.11], [-3.96, 7.03, 20.13], [-1.42, 7.02, 20.13], [-0.01, 7.81, 20.76], [-1.4, 5.41, 20.76], [1.38, 5.4, 20.78], [8.05, 4.65, 20.93], [-0.02, 5.2, 21.89], [0.85, 6.72, 21.88], [-0.92, 6.73, 21.88], [8.06, 2.49, 6.97], [7.24, 1.08, 6.97], [8.87, 1.08, 6.96], [5.37, 3.1, 7.71], [5.37, 4.55, 7.92], [4.12, 2.38, 7.92], [6.63, 2.38, 7.92], [8.06, 3.2, 8.58], [6.63, 0.73, 8.58], [9.49, 0.73, 8.58], [5.37, 0.0, 8.87], [8.06, 0.53, 9.61], [8.94, 2.06, 9.61], [7.18, 2.06, 9.61], [5.37, 4.13, 10.92], [4.48, 2.59, 10.92], [6.26, 2.59, 10.92], [5.37, 0.0, 11.75], [5.37, 1.47, 11.98], [6.78, 3.92, 11.98], [3.96, 3.92, 11.98], [8.06, 0.08, 12.62], [9.33, 2.29, 12.62], [6.78, 2.29, 12.62], [8.06, 1.55, 12.85], [5.37, 2.07, 13.68], [6.26, 3.62, 13.68], [4.48, 3.62, 13.68], [5.37, 1.03, 15.01], [7.17, 4.14, 15.01], [3.58, 4.14, 15.01], [8.06, 1.55, 15.84], [8.06, 3.02, 16.06], [6.78, 0.82, 16.06], [9.33, 0.82, 16.06], [5.37, 1.63, 16.71], [6.65, 3.84, 16.71], [4.1, 3.84, 16.71], [5.37, 3.1, 16.94], [8.06, 3.63, 17.77], [6.26, 0.51, 17.77], [9.85, 0.51, 17.77], [8.06, 2.58, 19.08], [7.17, 1.04, 19.08], [8.94, 1.04, 19.07], [5.37, 3.1, 19.91], [5.36, 4.57, 20.14], [4.09, 2.37, 20.12], [6.64, 2.37, 20.15], [8.06, 3.15, 20.76], [6.66, 0.74, 20.76], [9.46, 0.74, 20.74], [5.37, 0.0, 20.92], [8.07, 0.51, 21.91], [8.97, 2.05, 21.91], [7.19, 2.05, 21.91], [5.37, 7.15, 6.97], [4.56, 5.73, 6.97], [6.19, 5.73, 6.96], [2.69, 7.76, 7.71], [2.69, 9.21, 7.92], [1.43, 7.03, 7.92], [3.94, 7.03, 7.92], [5.37, 7.86, 8.58], [3.94, 5.38, 8.58], [6.8, 5.38, 8.58], [2.69, 4.65, 8.87], [5.37, 5.19, 9.61], [6.26, 6.71, 9.61], [4.49, 6.71, 9.61], [2.69, 8.78, 10.92], [1.8, 7.24, 10.92], [3.58, 7.24, 10.92], [2.69, 4.65, 11.75], [2.69, 6.12, 11.98], [4.1, 8.57, 11.98], [1.27, 8.57, 11.98], [5.37, 4.73, 12.62], [6.65, 6.94, 12.62], [4.1, 6.94, 12.62], [5.37, 6.2, 12.85], [2.69, 6.73, 13.68], [3.58, 8.27, 13.68], [1.8, 8.27, 13.68], [2.69, 5.68, 15.01], [4.48, 8.79, 15.01], [0.89, 8.79, 15.01], [5.37, 6.2, 15.84], [5.37, 7.68, 16.06], [4.1, 5.47, 16.06], [6.65, 5.47, 16.06], [2.69, 6.28, 16.71], [3.96, 8.49, 16.71], [1.41, 8.49, 16.71], [2.69, 7.75, 16.94], [5.37, 8.28, 17.77], [3.57, 5.17, 17.77], [7.17, 5.16, 17.77], [5.37, 7.22, 19.08], [4.48, 5.68, 19.08], [6.25, 5.69, 19.09], [2.68, 7.75, 19.88], [2.69, 9.21, 20.13], [1.4, 7.02, 20.13], [3.95, 7.02, 20.13], [5.37, 7.81, 20.75], [3.97, 5.4, 20.78], [6.75, 5.4, 20.77], [2.68, 4.65, 21.01], [5.35, 5.19, 21.89], [6.27, 6.74, 21.91], [4.45, 6.74, 21.87], [7.72, 2.63, 36.23], [-0.35, 1.1, 36.24], [-3.02, 5.75, 36.23], [-0.34, 4.19, 34.45], [8.62, 1.09, 33.79], [6.82, 4.2, 33.24], [4.14, 8.85, 31.32], [6.83, 1.1, 31.32], [-1.23, 2.65, 31.32], [6.83, 4.2, 29.42], [-0.33, 4.2, 28.79], [8.59, 1.09, 28.22], [6.09, 5.68, 26.54], [-2.07, 4.25, 26.47], [5.76, 2.75, 26.16], [8.36, 1.28, 24.65], [5.2, 6.45, 24.09], [7.66, 4.47, 23.35], [2.34, 5.74, 36.23], [5.03, 4.2, 36.24], [2.36, 8.85, 36.23], [5.03, 7.29, 34.45], [3.24, 4.2, 33.79], [1.45, 7.3, 33.24], [4.14, 2.65, 31.32], [1.46, 4.2, 31.32], [4.14, 5.75, 31.32], [1.46, 7.3, 29.42], [5.04, 7.3, 28.79], [3.18, 4.23, 28.06], [0.51, 8.79, 26.42], [3.22, 7.33, 26.24], [0.55, 5.74, 26.07], [3.0, 4.25, 23.47], [2.56, 7.68, 23.19], [0.24, 0.17, 23.32], [-3.03, 8.84, 36.23], [-0.35, 7.3, 36.24], [2.36, 2.65, 36.23], [5.03, 1.09, 34.45], [-2.13, 7.3, 33.79], [1.45, 1.1, 33.24], [-1.23, 5.75, 31.32], [-3.92, 7.3, 31.32], [-1.23, 8.85, 31.32], [1.46, 1.1, 29.42], [5.04, 1.1, 28.79], [-2.07, 7.3, 28.22], [0.52, 2.59, 26.19], [3.15, 1.1, 26.19], [-4.84, 8.81, 26.5], [-2.39, 7.56, 24.18], [-0.02, 3.27, 23.2], [5.25, 0.54, 23.33]], "relaxed_positions_A": [[2.69, 2.49, 6.97], [1.87, 1.08, 6.97], [3.5, 1.08, 6.96], [0.0, 3.1, 7.71], [0.0, 4.55, 7.92], [-1.26, 2.38, 7.92], [1.26, 2.38, 7.92], [2.69, 3.2, 8.58], [1.26, 0.73, 8.58], [4.12, 0.73, 8.58], [0.0, 0.0, 8.87], [2.69, 0.53, 9.61], [3.57, 2.06, 9.61], [1.8, 2.06, 9.61], [0.0, 4.13, 10.92], [-0.89, 2.59, 10.92], [0.89, 2.59, 10.92], [0.0, 0.0, 11.75], [0.0, 1.47, 11.98], [1.41, 3.92, 11.98], [-1.41, 3.92, 11.98], [2.69, 0.08, 12.62], [3.96, 2.29, 12.62], [1.41, 2.29, 12.62], [2.69, 1.55, 12.85], [0.0, 2.07, 13.68], [0.89, 3.62, 13.68], [-0.89, 3.62, 13.68], [0.0, 1.03, 15.01], [1.8, 4.14, 15.01], [-1.8, 4.14, 15.01], [2.69, 1.55, 15.84], [2.69, 3.02, 16.06], [1.41, 0.82, 16.06], [3.96, 0.82, 16.06], [0.0, 1.63, 16.71], [1.27, 3.84, 16.71], [-1.27, 3.84, 16.71], [0.0, 3.1, 16.94], [2.68, 3.63, 17.76], [0.89, 0.51, 17.77], [4.48, 0.51, 17.76], [2.68, 2.59, 19.07], [1.79, 1.05, 19.09], [3.56, 1.05, 19.06], [-0.01, 3.11, 19.94], [-0.01, 4.58, 20.19], [-1.26, 2.36, 20.2], [1.27, 2.38, 20.16], [2.69, 3.17, 20.77], [1.31, 0.75, 20.81], [4.08, 0.76, 20.73], [-5.36, 9.31, 21.09], [2.75, 0.53, 21.83], [3.61, 2.08, 21.81], [1.84, 2.1, 21.86], [0.0, 7.15, 6.97], [-0.82, 5.73, 6.97], [0.81, 5.73, 6.96], [-2.69, 7.76, 7.71], [-2.69, 9.21, 7.92], [-3.94, 7.03, 7.92], [-1.43, 7.03, 7.92], [-0.0, 7.86, 8.58], [-1.43, 5.38, 8.58], [1.43, 5.38, 8.58], [-2.69, 4.65, 8.87], [0.0, 5.19, 9.61], [0.88, 6.71, 9.61], [-0.88, 6.71, 9.61], [-2.69, 8.78, 10.92], [-3.58, 7.24, 10.92], [-1.8, 7.24, 10.92], [-2.69, 4.65, 11.75], [-2.69, 6.12, 11.98], [-1.27, 8.57, 11.98], [-4.1, 8.57, 11.98], [0.0, 4.73, 12.62], [1.27, 6.94, 12.62], [-1.27, 6.94, 12.62], [0.0, 6.2, 12.85], [-2.69, 6.73, 13.68], [-1.8, 8.27, 13.68], [-3.58, 8.27, 13.68], [-2.69, 5.68, 15.01], [-0.89, 8.79, 15.01], [-4.48, 8.79, 15.01], [0.0, 6.2, 15.84], [0.0, 7.68, 16.06], [-1.27, 5.47, 16.06], [1.27, 5.47, 16.06], [-2.69, 6.28, 16.71], [-1.41, 8.49, 16.71], [-3.96, 8.49, 16.71], [-2.69, 7.75, 16.94], [-0.0, 8.27, 17.76], [-1.8, 5.16, 17.77], [1.79, 5.17, 17.77], [-0.01, 7.22, 19.08], [-0.9, 5.68, 19.1], [0.88, 5.68, 19.1], [-2.7, 7.76, 19.9], [-2.69, 9.23, 20.14], [-3.96, 7.03, 20.2], [-1.43, 7.02, 20.15], [-0.02, 7.81, 20.77], [-1.41, 5.41, 20.81], [1.37, 5.41, 20.83], [8.04, 4.64, 21.04], [-0.03, 5.22, 21.9], [0.86, 6.76, 21.87], [-0.92, 6.76, 21.83], [8.06, 2.49, 6.97], [7.24, 1.08, 6.97], [8.87, 1.08, 6.96], [5.37, 3.1, 7.71], [5.37, 4.55, 7.92], [4.12, 2.38, 7.92], [6.63, 2.38, 7.92], [8.06, 3.2, 8.58], [6.63, 0.73, 8.58], [9.49, 0.73, 8.58], [5.37, 0.0, 8.87], [8.06, 0.53, 9.61], [8.94, 2.06, 9.61], [7.18, 2.06, 9.61], [5.37, 4.13, 10.92], [4.48, 2.59, 10.92], [6.26, 2.59, 10.92], [5.37, 0.0, 11.75], [5.37, 1.47, 11.98], [6.78, 3.92, 11.98], [3.96, 3.92, 11.98], [8.06, 0.08, 12.62], [9.33, 2.29, 12.62], [6.78, 2.29, 12.62], [8.06, 1.55, 12.85], [5.37, 2.07, 13.68], [6.26, 3.62, 13.68], [4.48, 3.62, 13.68], [5.37, 1.03, 15.01], [7.17, 4.14, 15.01], [3.58, 4.14, 15.01], [8.06, 1.55, 15.84], [8.06, 3.02, 16.06], [6.78, 0.82, 16.06], [9.33, 0.82, 16.06], [5.37, 1.63, 16.71], [6.65, 3.84, 16.71], [4.1, 3.84, 16.71], [5.37, 3.1, 16.94], [8.06, 3.62, 17.77], [6.27, 0.51, 17.77], [9.86, 0.51, 17.77], [8.08, 2.58, 19.1], [7.19, 1.04, 19.09], [8.97, 1.03, 19.12], [5.38, 3.1, 19.87], [5.37, 4.57, 20.15], [4.1, 2.38, 20.11], [6.65, 2.37, 20.14], [8.05, 3.15, 20.81], [6.67, 0.74, 20.76], [9.46, 0.74, 20.86], [5.37, 0.01, 20.93], [8.03, 0.49, 21.9], [8.93, 2.06, 21.92], [7.14, 2.03, 21.86], [5.37, 7.15, 6.97], [4.56, 5.73, 6.97], [6.19, 5.73, 6.96], [2.69, 7.76, 7.71], [2.69, 9.21, 7.92], [1.43, 7.03, 7.92], [3.94, 7.03, 7.92], [5.37, 7.86, 8.58], [3.94, 5.38, 8.58], [6.8, 5.38, 8.58], [2.69, 4.65, 8.87], [5.37, 5.19, 9.61], [6.26, 6.71, 9.61], [4.49, 6.71, 9.61], [2.69, 8.78, 10.92], [1.8, 7.24, 10.92], [3.58, 7.24, 10.92], [2.69, 4.65, 11.75], [2.69, 6.12, 11.98], [4.1, 8.57, 11.98], [1.27, 8.57, 11.98], [5.37, 4.73, 12.62], [6.65, 6.94, 12.62], [4.1, 6.94, 12.62], [5.37, 6.2, 12.85], [2.69, 6.73, 13.68], [3.58, 8.27, 13.68], [1.8, 8.27, 13.68], [2.69, 5.68, 15.01], [4.48, 8.79, 15.01], [0.89, 8.79, 15.01], [5.37, 6.2, 15.84], [5.37, 7.68, 16.06], [4.1, 5.47, 16.06], [6.65, 5.47, 16.06], [2.69, 6.28, 16.71], [3.96, 8.49, 16.71], [1.41, 8.49, 16.71], [2.69, 7.75, 16.94], [5.37, 8.28, 17.78], [3.58, 5.17, 17.77], [7.17, 5.17, 17.78], [5.37, 7.24, 19.12], [4.48, 5.69, 19.1], [6.26, 5.7, 19.11], [2.68, 7.75, 19.91], [2.7, 9.21, 20.17], [1.4, 7.02, 20.16], [3.95, 7.02, 20.18], [5.37, 7.82, 20.85], [3.96, 5.39, 20.79], [6.75, 5.39, 20.82], [2.68, 4.65, 21.05], [5.32, 5.15, 21.88], [6.26, 6.7, 21.93], [4.44, 6.68, 21.87], [7.88, 2.41, 36.37], [-0.18, 0.88, 36.37], [-2.85, 5.53, 36.37], [-0.18, 3.97, 34.58], [8.78, 0.87, 33.93], [6.99, 3.98, 33.37], [4.31, 8.63, 31.45], [6.99, 0.88, 31.45], [-1.07, 2.43, 31.45], [6.99, 3.98, 29.56], [-0.17, 3.98, 28.92], [8.82, 0.91, 28.35], [6.16, 5.47, 26.53], [-1.9, 4.03, 26.49], [6.08, 2.41, 26.36], [8.8, 1.03, 24.69], [5.19, 6.7, 24.13], [7.24, 4.14, 23.52], [2.51, 5.52, 36.37], [5.19, 3.98, 36.37], [2.52, 8.63, 36.37], [5.2, 7.07, 34.58], [3.41, 3.98, 33.93], [1.61, 7.08, 33.37], [4.31, 2.43, 31.45], [1.62, 3.98, 31.45], [4.31, 5.53, 31.45], [1.62, 7.08, 29.56], [5.2, 7.08, 28.92], [3.45, 3.96, 28.15], [0.78, 8.62, 26.44], [3.36, 7.11, 26.38], [0.79, 5.54, 26.31], [3.19, 4.06, 23.66], [2.54, 7.61, 23.22], [0.97, 0.32, 23.72], [-2.86, 8.62, 36.37], [-0.18, 7.08, 36.37], [2.52, 2.43, 36.37], [5.2, 0.87, 34.58], [-1.96, 7.08, 33.93], [1.61, 0.88, 33.37], [-1.07, 5.53, 31.45], [-3.75, 7.08, 31.45], [-1.07, 8.63, 31.45], [1.62, 0.88, 29.56], [5.2, 0.88, 28.92], [-1.9, 7.13, 28.21], [0.78, 2.49, 26.32], [3.39, 0.82, 26.28], [-4.67, 8.57, 26.67], [-1.9, 7.0, 24.31], [-0.1, 3.38, 23.34], [5.29, 0.57, 23.4]], "largest_force_eV_per_A": 0.1}, "notes_on_the_results": {"warnings": ["Alone, the slab of B₆O has states deep in its gap, as a face that isn't fully reconstructed does. Its bare levels, the dipole and the work may therefore be far from a real surface's.", "The Fermi level has reached r²SCAN's own conduction band, whose carriers hold it back, so the barriers are less sure. The edges are read just behind the relaxed atoms.", "The interface has rearranged, moving an atom of La in LaMg₂ by 3.3 Å. The work includes that, and another search could end elsewhere."]}, "run_times": ["structure search with the learned potential PET-MAD and D3 (278 atoms): 1,262 s on 16 vCPUs (AMD EPYC).", "r²SCAN+rVV10 potentials and edges of a bulk crystal in our DFT code (14 atoms): 4 s on 16 vCPUs (AMD EPYC).", "HSE06 band edges of a bulk crystal in our DFT code (14 atoms): 8 s on 16 vCPUs (Intel Xeon).", "r²SCAN+rVV10 relaxation of a slab in our DFT code, 5 runs (54 to 278 atoms): 74 to 1,316 s each on 16 vCPUs (AMD EPYC, Intel Xeon).", "r²SCAN+rVV10 single point of a slab in our DFT code, 5 runs (54 to 278 atoms): 31 to 410 s each on 16 vCPUs (AMD EPYC)."]}